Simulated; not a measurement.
{"formula": "Cm2SiAt2", "space_group": "P-3m1", "property": "plasma frequency and Fermi velocity", "method": {"name": "r²SCAN+rVV10", "program": "The DFT code and BoltzTraP2 26.3.1", "known_error": "In our tests on 28 metals, its plasma frequencies missed the measured ones by 13% in the median and were mostly too high, most of all in the magnets Fe and FeSn, at 1.7 and 2.6 times the measured."}, "notes": ["BoltzTraP2 interpolated the bands from 6341 irreducible k-points. The sums over the Fermi surface are at 300 K, without spin–orbit coupling. The plasma frequency is Drude's, unscreened. All electrons are taken to have one mean free path λ, which isn't calculated. Correlations that make electrons heavier are left out.", "In reality an actinide's 5f bands are much changed by spin–orbit coupling and by correlation, which are left out, so these figures are only a rough guide wherever those bands reach the Fermi level.", "These are the figures of the magnetic order that is given, and can change much with that order.", "The remaining notes are on the crystal's structure and ground state.", "Nearly all the compounds of At and Cm from which the hull is built are copies of like elements' compounds, so a missing competing phase is likelier than usual.", "Spin–orbit coupling, left out unless a result names it, is strong in At. In our r²SCAN tests it raised four astatides' formation energies by 0.2 eV per At atom, lowered KAtF₄'s by as much, and narrowed the astatides' gaps by up to 0.9 eV."], "caution": "Some of these results are doubtful; see the notes after them.", "structure": {"cell": {"a": 4.295, "c": 10.973}, "sites": [["Cm", "2d", "1/3", "2/3", 0.1438], ["Si", "1a", 0, 0, 0], ["At", "2d", "1/3", "2/3", 0.6598]], "relaxed_in": "r²SCAN+rVV10", "starting_structure": "a guess, made by putting other elements into another crystal's structure, with its cell estimated from like compounds, by learned potentials and a fit to DFT's volumes"}, "values": {"plasma_frequency_eV": 1.4, "rms_fermi_velocity_1e5_m_per_s": 4.73, "resistivity_times_mean_free_path_1e-16_ohm_m2": 130, "lowest_plasma_frequency_eV": 0.27, "highest_plasma_frequency_eV": 1.7, "resistivity_times_mean_free_path_along_best_axis_1e-16_ohm_m2": 88.1, "resistivity_times_mean_free_path_along_worst_axis_1e-16_ohm_m2": null, "spin_polarisation_of_current_percent": 100}, "ground_state": {"method": "r²SCAN+rVV10", "program": "dft", "energy_above_hull_meV_per_atom": 0, "magnetic_order": "ferromagnetic", "kind_of_order_is_decided_in_this_method": false}, "notes_on_the_results": {"notes": ["The plasma frequency is 1.70 eV in the ab plane and 0.27 along c, with a root mean square of 1.40.", "The resistivity times λ is 88.1 × 10⁻¹⁶ Ω m² in the ab plane and 2700 along c, with a harmonic mean of 130. A product of over 999 isn't given as a value, since it is only rough, and the k-mesh's noise can make it far too low.", "The mean plasma frequency is 1.40 eV for the majority spin and 0.00 eV for the minority spin, which add in squares. In these sums the two spins have 0.12 and 0.00 states per eV and atom. With one relaxation time, the current's spin polarisation is 100%, in favour of the majority spin.", "In this method it has few carriers, whose number rests on a slight overlap of the bands, so these figures are only rough.", "The remaining notes are on the crystal's structure and ground state.", "The magnetic order is undecided, since the lowest states are too close to rank with confidence.", "r²SCAN+rVV10 can choose the wrong magnetic order in a metal."]}, "run_times": {"this_property": ["r²SCAN+rVV10 single point with band energies, 22 runs (5 atoms, 576 k-points, spin-polarised): from 24 s (bands at 303 k-points) to 2.0 min (bands at 744 k-points) on 16 vCPUs, summing to 25 min.", "BoltzTraP2, band interpolation and Boltzmann transport, 5 runs (5 atoms, 6 bands): from 3 s (303 irreducible k-points) to 27 s (2,234 irreducible k-points) on 4 vCPUs (AMD EPYC), summing to 43 s.", "BoltzTraP2, band interpolation and Boltzmann transport (5 atoms, 6 bands, 6,341 irreducible k-points): 2.5 min on 32 vCPUs (AMD EPYC).", "Together these used 8.1 vCPU-hours."]}}